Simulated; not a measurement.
{"series": "Thermal ALD from Mo(N(CH3)2)4 and H2", "what_changes": "the film or its face", "about": "These values are gathered from the members' own records, and the series may have further members that aren't given here. A pair of members is compared in the methods that have both. The methods disagree on it if two put it in opposite orders, each by more than any stated margin, and it's otherwise too close to tell if one is within that margin. Signs are counted likewise. A percentage is null where the mean size is within the margin. Agreement between methods doesn't show that they're right.", "quantities": [{"quantity": "the lowest temperature at which one dose of the precursor by itself leaves a C atom a nm² in broken ligands, in K", "methods_and_checks": ["Our own mean-field simulations of thermal ALD on one face of the film, every 25 °C from 50 to 650 °C, with rate constants from plane-wave DFT: rev-vdW-DF2's structures and vibrations, and each functional's single points. Doses are 10 Pa of the precursor for 2 s and 100 Pa of each co-reactant for 10 s. optB88-vdW is close kin to rev-vdW-DF2, and RPBE has no dispersion, which can give a molecule a false barrier to landing. The model has only the film's own surface and buries free carbon only where a quantity says so, so it can miss the decomposition that ends a real window. It assumes that by-products never return, so that an uphill cycle can run, that a dose of Si or B limits itself, and that just one layer of a compound film can react in a cycle, and mixes freely. It also assumes that H and a co-reactant's own species don't crowd the precursor's, though in DFT's layers they do. Many windows rest on that, so a note gives rev-vdW-DF2's value with shared crowding where it differs. Each cycle has its own list of steps, whose choice can change a carbon-bearing precursor's growth hundreds of times, and decide whether there is any. A full layer can jam, since a step's products need their whole size in it, which can give a false lack of growth. Growth can be very sensitive to those sizes: making one residue 7% smaller cut one cycle's a hundredfold, and giving fragments that differ only in H their own sizes, in place of one, moved some onsets by over 200 K, in several functionals alike. Growth counts as the film's where it's near its composition, the precursor doesn't go on depositing with its residues, and no one foreign solid stays favoured, with over one atom a nm² of its foreign elements on the face, through all the doses (in unlimited growth, the precursor's) of the last cycle, or of most of the last ones where they swing. One usually is after some dose, so a real film may be impure. Growth doesn't count as self-limited where a longer dose of the precursor, or of a co-reactant with Al or Zn, was found to raise the deposit steeply, to several layers. All four functionals put every checked deposition from a halide, a carbonyl or RuO4 too far uphill, by about half of its enthalpy's mean size, so a lack of growth, or etching, may be false even where they agree. This model missed our pass mark against published processes (70% of each outcome right, and temperatures within 50 K, better than guessing their median and 75% in order). So did an earlier version, whose cases guided its changes. It ran at its own doses, on flat faces, and is fitted to no case, but wasn't built blind to any. Growth counted, self-limited or not, at any temperature that the paper tried, unless one foreign solid stayed favoured. The figures are rev-vdW-DF2's. Its new cases are too few for a pass. Of 6 processes that grew the metal, it grew it in 3, but all of those are just old cases with one more dose. In 6 that grew an oxide or a nitride, it grew no metal, but nothing else either. For 7 precursors, its temperatures of decomposition were a mean 219 K from the published ones (42% of the absolute temperature; +162 K with its sign), or 120 K (23%; +40 K) if their carbon can become graphite, against 85 K for guessing their median. Many of the published ones are only upper bounds, and one is disputed. On the old cases, which are no test of the changes, it grew the metal in 19 of the 24 that did (RPBE in 4, and rev-vdW-DF2 in 2 if every adsorbate crowds every other), and wrongly in 3 of the 11 that didn't. It was off by 78 K (16%; +58 K) in 18 lowest reported temperatures of growth, against 47 K for guessing, and by 267 K (50%; +255 K) in 8 of decomposition, or 126 K (24%; +37 K) with graphite, against 86 K. Temperatures outside 50 to 650 °C count as those ends, and without graphite 9 of the 15 precursors didn't decompose below 650 °C. Most of the processes that grew the metal burn the ligands of Ru, Rh or Ir, and none confirms the model's growth from a chloride, or of a silicide or an aluminide. The model also missed our pass mark on published processes for Co, Cu, Ni, Pt, W and four nitrides, with no silicide or aluminide among them. They were listed beforehand, but the model was then changed after runs on closely related cycles, and a few weren't calculated. In rev-vdW-DF2 it grew the metal in 13 of 15 that did (7 if every adsorbate crowds every other, and 4 in RPBE), though two of those were only a Cu precursor's own decomposition. The count stayed at 13 until more of nitrogen's steps were added, which made it 14, but that came after these results had been seen, so the gain is no test. It grew the metal in just 2 of 12 more that had been set aside as poorer tests. It grew a conducting nitride in 2 of 10 that did, and only from 450 °C. Of 28 that gave an oxide, another nitride or nothing, it wrongly grew the conductor in 11 (4 with that crowding), and nothing in 14. With O₂ or O₃ as the only co-reactant, all 12 processes of Co, Cu, Ni and W really gave oxides, but it gave the metal in 7. It was off by a mean 122 K (23% of the absolute temperature; +89 K with its sign) in 11 lowest reported temperatures of growth, most of all on the nitrides, against 79 K for guessing their median. In 11 temperatures of decomposition, many only bounds and none on Cu or Ni, it was off by 264 K (51%; +264 K), or 135 K (26%; +84 K) with graphite, against 66 K. Those figures count as 650 °C the 2 that didn't grow below that, and the 7 that didn't decompose (1 with graphite)."], "members": [{"member": "Mo(110)", "note": "Perhaps lower in rev-vdW-DF2, r²SCAN+rVV10, optB88-vdW and RPBE. The precursor's carbon has no sink in the model's main runs, so any that stays shuts the face, and limits the growth by assumption. A lack of deposition by the precursor alone, or a window's upper end, is therefore no sign that it's stable. In the other limit, if its carbon can also become graphite with no barrier, which may be too easy, the precursor alone first goes on depositing at 525 °C in rev-vdW-DF2. Only bare C atoms and chains become graphite, so any other fragments can jam the face, and delay that by over 100 K.", "rev-vdW-DF2": 323.0, "r²SCAN+rVV10": 323.0, "optB88-vdW": 323.0, "RPBE": 323.0}, {"member": "Mo(111)", "note": "Perhaps lower in rev-vdW-DF2, r²SCAN+rVV10, optB88-vdW and RPBE. The precursor's carbon has no sink in the model's main runs, so any that stays shuts the face, and limits the growth by assumption. A lack of deposition by the precursor alone, or a window's upper end, is therefore no sign that it's stable. In the other limit, if its carbon can also become graphite with no barrier, which may be too easy, the precursor alone first goes on depositing at 225 °C in rev-vdW-DF2. Only bare C atoms and chains become graphite, so any other fragments can jam the face, and delay that by over 100 K.", "rev-vdW-DF2": 323.0, "r²SCAN+rVV10": 323.0, "optB88-vdW": 323.0, "RPBE": 323.0}, {"member": "Mo(321)", "note": "Perhaps lower in rev-vdW-DF2, r²SCAN+rVV10, optB88-vdW and RPBE. In the model all sites are alike, and each fragment and top has the best place that was found, so on this face every site can act as the step's edge, and the terraces have no paths of their own. The precursor's carbon has no sink in the model's main runs, so any that stays shuts the face, and limits the growth by assumption. A lack of deposition by the precursor alone, or a window's upper end, is therefore no sign that it's stable. In the other limit, if its carbon can also become graphite with no barrier, which may be too easy, the precursor alone first goes on depositing at 300 °C in rev-vdW-DF2. Only bare C atoms and chains become graphite, so any other fragments can jam the face, and delay that by over 100 K. Near or below the simulated amounts of C*, DFT's layers rebuild the face or react, so their saturation is unsure, and a real face may go on reacting.", "rev-vdW-DF2": 323.0, "r²SCAN+rVV10": 323.0, "optB88-vdW": 323.0, "RPBE": 323.0}], "agreement": {"margin": 25.0, "all methods but RPBE": {"on_each_member's_sign": {"agree": 3, "disagree": 0}, "on_each_pair's_order": {"agree": 0, "disagree": 0, "too_close_to_tell": 3}}, "all methods": {"on_each_member's_sign": {"agree": 3, "disagree": 0}, "on_each_pair's_order": {"agree": 0, "disagree": 0, "too_close_to_tell": 3}}, "r²SCAN+rVV10 against rev-vdW-DF2": {"on_each_member's_sign": {"agree": 3, "disagree": 0}, "on_each_pair's_order": {"agree": 0, "disagree": 0, "too_close_to_tell": 3}, "mean_difference": 0.0, "mean_absolute_difference_as_percent_of_the_mean_size": 0.0, "mean_absolute_difference_in_changes_between_members_as_percent_of_their_mean_size": null}, "optB88-vdW against rev-vdW-DF2": {"on_each_member's_sign": {"agree": 3, "disagree": 0}, "on_each_pair's_order": {"agree": 0, "disagree": 0, "too_close_to_tell": 3}, "mean_difference": 0.0, "mean_absolute_difference_as_percent_of_the_mean_size": 0.0, "mean_absolute_difference_in_changes_between_members_as_percent_of_their_mean_size": null}, "RPBE against rev-vdW-DF2": {"on_each_member's_sign": {"agree": 3, "disagree": 0}, "on_each_pair's_order": {"agree": 0, "disagree": 0, "too_close_to_tell": 3}, "mean_difference": 0.0, "mean_absolute_difference_as_percent_of_the_mean_size": 0.0, "mean_absolute_difference_in_changes_between_members_as_percent_of_their_mean_size": null}}}, {"quantity": "the lowest temperature at which the precursor by itself goes on depositing if its carbon can also become graphite with no barrier, in K", "methods_and_checks": ["Our own mean-field simulations of thermal ALD on one face of the film, every 25 °C from 50 to 650 °C, with rate constants from plane-wave DFT: rev-vdW-DF2's structures and vibrations, and each functional's single points. Doses are 10 Pa of the precursor for 2 s and 100 Pa of each co-reactant for 10 s. optB88-vdW is close kin to rev-vdW-DF2, and RPBE has no dispersion, which can give a molecule a false barrier to landing. The model has only the film's own surface and buries free carbon only where a quantity says so, so it can miss the decomposition that ends a real window. It assumes that by-products never return, so that an uphill cycle can run, that a dose of Si or B limits itself, and that just one layer of a compound film can react in a cycle, and mixes freely. It also assumes that H and a co-reactant's own species don't crowd the precursor's, though in DFT's layers they do. Many windows rest on that, so a note gives rev-vdW-DF2's value with shared crowding where it differs. Each cycle has its own list of steps, whose choice can change a carbon-bearing precursor's growth hundreds of times, and decide whether there is any. A full layer can jam, since a step's products need their whole size in it, which can give a false lack of growth. Growth can be very sensitive to those sizes: making one residue 7% smaller cut one cycle's a hundredfold, and giving fragments that differ only in H their own sizes, in place of one, moved some onsets by over 200 K, in several functionals alike. Growth counts as the film's where it's near its composition, the precursor doesn't go on depositing with its residues, and no one foreign solid stays favoured, with over one atom a nm² of its foreign elements on the face, through all the doses (in unlimited growth, the precursor's) of the last cycle, or of most of the last ones where they swing. One usually is after some dose, so a real film may be impure. Growth doesn't count as self-limited where a longer dose of the precursor, or of a co-reactant with Al or Zn, was found to raise the deposit steeply, to several layers. All four functionals put every checked deposition from a halide, a carbonyl or RuO4 too far uphill, by about half of its enthalpy's mean size, so a lack of growth, or etching, may be false even where they agree. This model missed our pass mark against published processes (70% of each outcome right, and temperatures within 50 K, better than guessing their median and 75% in order). So did an earlier version, whose cases guided its changes. It ran at its own doses, on flat faces, and is fitted to no case, but wasn't built blind to any. Growth counted, self-limited or not, at any temperature that the paper tried, unless one foreign solid stayed favoured. The figures are rev-vdW-DF2's. Its new cases are too few for a pass. Of 6 processes that grew the metal, it grew it in 3, but all of those are just old cases with one more dose. In 6 that grew an oxide or a nitride, it grew no metal, but nothing else either. For 7 precursors, its temperatures of decomposition were a mean 219 K from the published ones (42% of the absolute temperature; +162 K with its sign), or 120 K (23%; +40 K) if their carbon can become graphite, against 85 K for guessing their median. Many of the published ones are only upper bounds, and one is disputed. On the old cases, which are no test of the changes, it grew the metal in 19 of the 24 that did (RPBE in 4, and rev-vdW-DF2 in 2 if every adsorbate crowds every other), and wrongly in 3 of the 11 that didn't. It was off by 78 K (16%; +58 K) in 18 lowest reported temperatures of growth, against 47 K for guessing, and by 267 K (50%; +255 K) in 8 of decomposition, or 126 K (24%; +37 K) with graphite, against 86 K. Temperatures outside 50 to 650 °C count as those ends, and without graphite 9 of the 15 precursors didn't decompose below 650 °C. Most of the processes that grew the metal burn the ligands of Ru, Rh or Ir, and none confirms the model's growth from a chloride, or of a silicide or an aluminide. The model also missed our pass mark on published processes for Co, Cu, Ni, Pt, W and four nitrides, with no silicide or aluminide among them. They were listed beforehand, but the model was then changed after runs on closely related cycles, and a few weren't calculated. In rev-vdW-DF2 it grew the metal in 13 of 15 that did (7 if every adsorbate crowds every other, and 4 in RPBE), though two of those were only a Cu precursor's own decomposition. The count stayed at 13 until more of nitrogen's steps were added, which made it 14, but that came after these results had been seen, so the gain is no test. It grew the metal in just 2 of 12 more that had been set aside as poorer tests. It grew a conducting nitride in 2 of 10 that did, and only from 450 °C. Of 28 that gave an oxide, another nitride or nothing, it wrongly grew the conductor in 11 (4 with that crowding), and nothing in 14. With O₂ or O₃ as the only co-reactant, all 12 processes of Co, Cu, Ni and W really gave oxides, but it gave the metal in 7. It was off by a mean 122 K (23% of the absolute temperature; +89 K with its sign) in 11 lowest reported temperatures of growth, most of all on the nitrides, against 79 K for guessing their median. In 11 temperatures of decomposition, many only bounds and none on Cu or Ni, it was off by 264 K (51%; +264 K), or 135 K (26%; +84 K) with graphite, against 66 K. Those figures count as 650 °C the 2 that didn't grow below that, and the 7 that didn't decompose (1 with graphite)."], "members": [{"member": "Mo(110)", "note": "No temperature can be given in RPBE. The precursor's carbon has no sink in the model's main runs, so any that stays shuts the face, and limits the growth by assumption. A lack of deposition by the precursor alone, or a window's upper end, is therefore no sign that it's stable. In the other limit, if its carbon can also become graphite with no barrier, which may be too easy, the precursor alone first goes on depositing at 525 °C in rev-vdW-DF2. Only bare C atoms and chains become graphite, so any other fragments can jam the face, and delay that by over 100 K.", "rev-vdW-DF2": 798.0, "r²SCAN+rVV10": 848.0, "optB88-vdW": 798.0}, {"member": "Mo(111)", "note": "No temperature can be given in RPBE. Perhaps lower in optB88-vdW. With shared crowding, 323 K. The precursor's carbon has no sink in the model's main runs, so any that stays shuts the face, and limits the growth by assumption. A lack of deposition by the precursor alone, or a window's upper end, is therefore no sign that it's stable. In the other limit, if its carbon can also become graphite with no barrier, which may be too easy, the precursor alone first goes on depositing at 225 °C in rev-vdW-DF2. Only bare C atoms and chains become graphite, so any other fragments can jam the face, and delay that by over 100 K.", "rev-vdW-DF2": 498.0, "r²SCAN+rVV10": 523.0, "optB88-vdW": 323.0}, {"member": "Mo(321)", "note": "No temperature can be given in RPBE. With shared crowding, 323 K. In the model all sites are alike, and each fragment and top has the best place that was found, so on this face every site can act as the step's edge, and the terraces have no paths of their own. The precursor's carbon has no sink in the model's main runs, so any that stays shuts the face, and limits the growth by assumption. A lack of deposition by the precursor alone, or a window's upper end, is therefore no sign that it's stable. In the other limit, if its carbon can also become graphite with no barrier, which may be too easy, the precursor alone first goes on depositing at 300 °C in rev-vdW-DF2. Only bare C atoms and chains become graphite, so any other fragments can jam the face, and delay that by over 100 K. Near or below the simulated amounts of C*, DFT's layers rebuild the face or react, so their saturation is unsure, and a real face may go on reacting.", "rev-vdW-DF2": 573.0, "r²SCAN+rVV10": 573.0, "optB88-vdW": 573.0}], "agreement": {"margin": 25.0, "all methods": {"on_each_member's_sign": {"agree": 3, "disagree": 0}, "on_each_pair's_order": {"agree": 3, "disagree": 0}}, "r²SCAN+rVV10 against rev-vdW-DF2": {"on_each_member's_sign": {"agree": 3, "disagree": 0}, "on_each_pair's_order": {"agree": 3, "disagree": 0}, "mean_difference": 25.0, "mean_absolute_difference_as_percent_of_the_mean_size": 4.0, "mean_absolute_difference_in_changes_between_members_as_percent_of_their_mean_size": 16.7}, "optB88-vdW against rev-vdW-DF2": {"on_each_member's_sign": {"agree": 3, "disagree": 0}, "on_each_pair's_order": {"agree": 3, "disagree": 0}, "mean_difference": -58.3, "mean_absolute_difference_as_percent_of_the_mean_size": 9.4, "mean_absolute_difference_in_changes_between_members_as_percent_of_their_mean_size": 58.3}}}, {"quantity": "the width of the film's window of self-limited growth up to 400 °C, in K (25 for each temperature in it)", "methods_and_checks": ["Our own mean-field simulations of thermal ALD on one face of the film, every 25 °C from 50 to 650 °C, with rate constants from plane-wave DFT: rev-vdW-DF2's structures and vibrations, and each functional's single points. Doses are 10 Pa of the precursor for 2 s and 100 Pa of each co-reactant for 10 s. optB88-vdW is close kin to rev-vdW-DF2, and RPBE has no dispersion, which can give a molecule a false barrier to landing. The model has only the film's own surface and buries free carbon only where a quantity says so, so it can miss the decomposition that ends a real window. It assumes that by-products never return, so that an uphill cycle can run, that a dose of Si or B limits itself, and that just one layer of a compound film can react in a cycle, and mixes freely. It also assumes that H and a co-reactant's own species don't crowd the precursor's, though in DFT's layers they do. Many windows rest on that, so a note gives rev-vdW-DF2's value with shared crowding where it differs. Each cycle has its own list of steps, whose choice can change a carbon-bearing precursor's growth hundreds of times, and decide whether there is any. A full layer can jam, since a step's products need their whole size in it, which can give a false lack of growth. Growth can be very sensitive to those sizes: making one residue 7% smaller cut one cycle's a hundredfold, and giving fragments that differ only in H their own sizes, in place of one, moved some onsets by over 200 K, in several functionals alike. Growth counts as the film's where it's near its composition, the precursor doesn't go on depositing with its residues, and no one foreign solid stays favoured, with over one atom a nm² of its foreign elements on the face, through all the doses (in unlimited growth, the precursor's) of the last cycle, or of most of the last ones where they swing. One usually is after some dose, so a real film may be impure. Growth doesn't count as self-limited where a longer dose of the precursor, or of a co-reactant with Al or Zn, was found to raise the deposit steeply, to several layers. All four functionals put every checked deposition from a halide, a carbonyl or RuO4 too far uphill, by about half of its enthalpy's mean size, so a lack of growth, or etching, may be false even where they agree. This model missed our pass mark against published processes (70% of each outcome right, and temperatures within 50 K, better than guessing their median and 75% in order). So did an earlier version, whose cases guided its changes. It ran at its own doses, on flat faces, and is fitted to no case, but wasn't built blind to any. Growth counted, self-limited or not, at any temperature that the paper tried, unless one foreign solid stayed favoured. The figures are rev-vdW-DF2's. Its new cases are too few for a pass. Of 6 processes that grew the metal, it grew it in 3, but all of those are just old cases with one more dose. In 6 that grew an oxide or a nitride, it grew no metal, but nothing else either. For 7 precursors, its temperatures of decomposition were a mean 219 K from the published ones (42% of the absolute temperature; +162 K with its sign), or 120 K (23%; +40 K) if their carbon can become graphite, against 85 K for guessing their median. Many of the published ones are only upper bounds, and one is disputed. On the old cases, which are no test of the changes, it grew the metal in 19 of the 24 that did (RPBE in 4, and rev-vdW-DF2 in 2 if every adsorbate crowds every other), and wrongly in 3 of the 11 that didn't. It was off by 78 K (16%; +58 K) in 18 lowest reported temperatures of growth, against 47 K for guessing, and by 267 K (50%; +255 K) in 8 of decomposition, or 126 K (24%; +37 K) with graphite, against 86 K. Temperatures outside 50 to 650 °C count as those ends, and without graphite 9 of the 15 precursors didn't decompose below 650 °C. Most of the processes that grew the metal burn the ligands of Ru, Rh or Ir, and none confirms the model's growth from a chloride, or of a silicide or an aluminide. The model also missed our pass mark on published processes for Co, Cu, Ni, Pt, W and four nitrides, with no silicide or aluminide among them. They were listed beforehand, but the model was then changed after runs on closely related cycles, and a few weren't calculated. In rev-vdW-DF2 it grew the metal in 13 of 15 that did (7 if every adsorbate crowds every other, and 4 in RPBE), though two of those were only a Cu precursor's own decomposition. The count stayed at 13 until more of nitrogen's steps were added, which made it 14, but that came after these results had been seen, so the gain is no test. It grew the metal in just 2 of 12 more that had been set aside as poorer tests. It grew a conducting nitride in 2 of 10 that did, and only from 450 °C. Of 28 that gave an oxide, another nitride or nothing, it wrongly grew the conductor in 11 (4 with that crowding), and nothing in 14. With O₂ or O₃ as the only co-reactant, all 12 processes of Co, Cu, Ni and W really gave oxides, but it gave the metal in 7. It was off by a mean 122 K (23% of the absolute temperature; +89 K with its sign) in 11 lowest reported temperatures of growth, most of all on the nitrides, against 79 K for guessing their median. In 11 temperatures of decomposition, many only bounds and none on Cu or Ni, it was off by 264 K (51%; +264 K), or 135 K (26%; +84 K) with graphite, against 66 K. Those figures count as 650 °C the 2 that didn't grow below that, and the 7 that didn't decompose (1 with graphite)."], "members": [{"member": "Mo(110)", "note": "The precursor's carbon has no sink in the model's main runs, so any that stays shuts the face, and limits the growth by assumption. A lack of deposition by the precursor alone, or a window's upper end, is therefore no sign that it's stable. In the other limit, if its carbon can also become graphite with no barrier, which may be too easy, the precursor alone first goes on depositing at 525 °C in rev-vdW-DF2. Only bare C atoms and chains become graphite, so any other fragments can jam the face, and delay that by over 100 K.", "rev-vdW-DF2": 0.0, "r²SCAN+rVV10": 0.0, "optB88-vdW": 0.0, "RPBE": 0.0}, {"member": "Mo(111)", "note": "The precursor's carbon has no sink in the model's main runs, so any that stays shuts the face, and limits the growth by assumption. A lack of deposition by the precursor alone, or a window's upper end, is therefore no sign that it's stable. In the other limit, if its carbon can also become graphite with no barrier, which may be too easy, the precursor alone first goes on depositing at 225 °C in rev-vdW-DF2. Only bare C atoms and chains become graphite, so any other fragments can jam the face, and delay that by over 100 K.", "rev-vdW-DF2": 0.0, "r²SCAN+rVV10": 0.0, "optB88-vdW": 0.0, "RPBE": 0.0}, {"member": "Mo(321)", "note": "In the model all sites are alike, and each fragment and top has the best place that was found, so on this face every site can act as the step's edge, and the terraces have no paths of their own. The precursor's carbon has no sink in the model's main runs, so any that stays shuts the face, and limits the growth by assumption. A lack of deposition by the precursor alone, or a window's upper end, is therefore no sign that it's stable. In the other limit, if its carbon can also become graphite with no barrier, which may be too easy, the precursor alone first goes on depositing at 300 °C in rev-vdW-DF2. Only bare C atoms and chains become graphite, so any other fragments can jam the face, and delay that by over 100 K. Near or below the simulated amounts of C*, DFT's layers rebuild the face or react, so their saturation is unsure, and a real face may go on reacting.", "rev-vdW-DF2": 0.0, "r²SCAN+rVV10": 0.0, "optB88-vdW": 0.0, "RPBE": 0.0}], "agreement": {"margin": 25.0, "all methods but RPBE": {"on_each_member's_sign": {"agree": 0, "disagree": 0, "too_close_to_tell": 3}, "on_each_pair's_order": {"agree": 0, "disagree": 0, "too_close_to_tell": 3}}, "all methods": {"on_each_member's_sign": {"agree": 0, "disagree": 0, "too_close_to_tell": 3}, "on_each_pair's_order": {"agree": 0, "disagree": 0, "too_close_to_tell": 3}}, "r²SCAN+rVV10 against rev-vdW-DF2": {"on_each_member's_sign": {"agree": 0, "disagree": 0, "too_close_to_tell": 3}, "on_each_pair's_order": {"agree": 0, "disagree": 0, "too_close_to_tell": 3}, "mean_difference": 0.0, "mean_absolute_difference_as_percent_of_the_mean_size": null, "mean_absolute_difference_in_changes_between_members_as_percent_of_their_mean_size": null}, "optB88-vdW against rev-vdW-DF2": {"on_each_member's_sign": {"agree": 0, "disagree": 0, "too_close_to_tell": 3}, "on_each_pair's_order": {"agree": 0, "disagree": 0, "too_close_to_tell": 3}, "mean_difference": 0.0, "mean_absolute_difference_as_percent_of_the_mean_size": null, "mean_absolute_difference_in_changes_between_members_as_percent_of_their_mean_size": null}, "RPBE against rev-vdW-DF2": {"on_each_member's_sign": {"agree": 0, "disagree": 0, "too_close_to_tell": 3}, "on_each_pair's_order": {"agree": 0, "disagree": 0, "too_close_to_tell": 3}, "mean_difference": 0.0, "mean_absolute_difference_as_percent_of_the_mean_size": null, "mean_absolute_difference_in_changes_between_members_as_percent_of_their_mean_size": null}}}]}